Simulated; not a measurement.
{"formula": "FeNbS5", "space_group": "P2_1/m", "property": "magnetic ground state among collinear orders", "method": {"name": "r²SCAN+rVV10", "program": "dft", "known_error": "On metals of V to Ni other than oxides and halides in our tests, it told rightly whether a magnet has a net moment or is an antiferromagnet in 82 of 96, made strong magnets' net moments 14% too large on average, and gave moments to 13 of 22 that have no magnetic order. Its competing phases and elements may have used one too. Put on one zero, their energies agreed within 0.13 meV per atom in nine of ten, but about one magnetic run in fifty ended in another state."}, "notes": ["The moments are spins alone, and a site's is that within a sphere whose radius is about 0.4 of its atom's shortest bond.", "A label such as S5 counts that element's sites, in the structure's order.", "Without a U, r²SCAN+rVV10 can turn an insulating sulfide or selenide with moments into a metal, as r²SCAN did GaV₄S₈ in our tests, though most such metals had no gap in HSE06 either.", "r²SCAN+rVV10 can give a metal moments that are too large, or that the real one lacks, and can choose the wrong order."], "caution": "Some of these results are doubtful; see the notes after them.", "structure": {"cell": {"a": 8.706, "b": 3.371, "c": 10.166, "beta": 116.69}, "sites": [["Fe", "2e", 0.0731, 0.25, 0.4137], ["Nb", "2e", 0.7751, 0.25, 0.8599], ["S", "2e", 0.0094, 0.25, 0.1301], ["S", "2e", 0.1426, 0.25, 0.6568], ["S", "2e", 0.3454, 0.25, 0.0257], ["S", "2e", 0.4648, 0.25, 0.2529], ["S", "2e", 0.733, 0.25, 0.5918]], "relaxed_in": "r²SCAN+rVV10", "starting_structure": "a guess, made by putting other elements into a known structure and scaling its cell"}, "values": {"magnetic_order": "antiferromagnetic", "kind_of_order_is_decided_in_this_method": true, "net_moment_μB_per_formula_unit": 0.0, "site_moments_μB": {"Fe": [3.41, -3.41], "S5": [0.07, -0.07]}, "list_of_orders": [{"order": "the ground state's order (spins opposed in all of the Fe–Fe pairs at 3.09 Å, all at 7.04 Å and none at 8.10 Å)", "energy_meV_per_magnetic_atom": -243}, {"order": "spins opposed in all of the Fe–Fe pairs at 3.09 Å, all at 7.04 Å and all at 8.10 Å", "energy_meV_per_magnetic_atom": -242}, {"order": "spins opposed in all of the Fe–Fe pairs at 3.09 Å, none at 7.04 Å and none at 8.10 Å", "energy_meV_per_magnetic_atom": -236}, {"order": "spins opposed in half of the Fe–Fe pairs at 3.09 Å, half at 7.04 Å and half at 8.10 Å", "energy_meV_per_magnetic_atom": -142}, {"order": "parallel spins", "energy_meV_per_magnetic_atom": 0}]}, "ground_state": {"method": "r²SCAN+rVV10", "program": "dft", "energy_above_hull_meV_per_atom": 84}, "notes_on_the_results": {"notes": ["By their coarse meshes of k-points, the list's energies can be several meV off.", "Spins are opposed in all of the Fe–Fe pairs at 3.09 Å and in none at 3.37 Å. The spins form (001) layers 1.6 to 7.5 Å apart, two up and two down.", "This is the lowest state found from 24 collinear starts. The list's distances and energies, per Fe, are from rougher runs with fewer k-points, on one structure close to the final one. With the two compared states relaxed and with the full k-points, this state lies 79 meV per Fe below parallel spins. The list leaves out further states, from −12.7 up."]}}